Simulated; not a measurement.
{"property": "cleavage", "host": "LiTaO3", "host_structure": "LiNbO3-type", "plane": "(1 0 -1 0)", "series": ["The cleavage of LiNbO3-type LiTaO3", "The cleavage of LiNbO3-type crystals on (1 0 -1 0)"], "definition": "The work of separation is the energy to part the crystal at a cut, per unit area, and so is the sum of the two new faces' energies. The rigid one moves the two sides apart with no atom relaxed, and the traction is its slope with the opening. The cut is the one with the lowest relaxed work that was found in the plane's own cell, and the lowest work also counts any wider cell that was searched. Griffith's toughness is the stress intensity at which a sharp mode-I crack on this plane releases the lowest work, by anisotropic elasticity in plane strain. It is given as a range over the directions of the crack's front. It leaves out lattice trapping and plastic flow, so a ductile metal's real toughness is far higher. The z axis is the plane's normal, so a slab's upper face is (1 0 -1 0).", "method": "r²SCAN in VASP 6.6.1 (a patched build), on 90 atoms that are 13.3 Å thick, in a cell of 5.14 × 13.80 Å, with about 12.5 Å of vacuum once they're apart. The learned potential PET-MAD ranked 21 cuts of the plane's own cell, and searched the lowest for other forms, in 210 relaxations from shakes and bursts of heat. No wider cell was searched. r²SCAN then relaxed the starts that are listed, and every value and structure here is DFT's. No atom was added or removed, and a reconstruction of a longer period would be missed. Forms in which N or O pairs as in a molecule were left out, where there was any other. Proposed forms in which a layer peels off were left out, since in a metastable crystal they begin another phase. So were clean faces on which the search's heat or hard shakes had put an atom on another element's site, or sunk one metal below another, which takes diffusion. The slab's middle, with 20 of its atoms, was held as in the crystal. The rest was relaxed on 4 k-points, and the energy is on 8 k-points, with Gaussian smearing of 0.07 eV and, where its faces differ, a dipole correction. A relaxation had that only if the slab has a gap and its two vacuum levels differ by over 1 eV. The closed cell has the same points in the plane, and its cut was opened by lengthening its third vector. All values are from plane waves to 600 eV and the PAW datasets Li_sv_GW, Ta_sv_GW and O_GW_new. Stresses were corrected for the basis's Pulay stress. Moments, parallel on each face, were tried on the atoms that lose bonds, in the rigid cut and in any low slab with a gap under 0.6 eV. A magnetic state is given if it's over 4 meV lower, so where moments are just setting in, a traction can be too high by a few per cent of the peak. PBEsol and r²SCAN+rVV10 repeated the key energies, and the traction at r²SCAN's peak, as single points on its structures, strained to their own lattices, but for r²SCAN+rVV10, which is on r²SCAN's. HSE06 repeated the relaxed work on the unstrained structures and 4 k-points, with r²SCAN's change to the finer mesh added. The other functionals had the starting moments of r²SCAN's magnetic states, and tried no others. Bader's charges are from critic2. Neighbours are listed out to 2.34 Å, or to 1.22 times the nearest one's distance if that is more, and gaps are those on the k-mesh. There is no spin–orbit coupling, zero-point motion or temperature.", "known_errors": "On the cases calculated so far, the main method missed its check against published measurements, most of them taken from abstracts or at second hand: Griffith's toughness was off by 31% (0.18 MPa√m) at the median of 37 measured planes of brittle crystals, and too low in 25, and the order was right in 92% of the pairs whose measurements differ by over 30%. The plane of lowest toughness was one that is seen to cleave most readily in 36 of 47 crystals. In a sample of planes, a finer k-mesh or a thicker slab moved the work by under 1%, but by 3% where a face reconstructs deeply. Single points in a second code, our DFT code, on the same structures gave most works within 2%, and all within about 4%. With dispersion a slab still attracts its images: twice the vacuum raised such functionals' works by up to 0.013 J/m², which is 3% of a layered crystal's. A harder search of the wider cells was then added wherever a wider form competes, except in metallic elements, but such a plane may have a still lower one. The traction is that of the cut of the lowest rigid work, and on the learned potential another cut's peak is over 10% lower in 4% of planes.", "doubts": ["The cut's two faces differ, and charge or a field can pass between them through so thin a slab. The work may then depend on its thickness.", "Some of these results are doubtful; see the notes after them."], "rigid_work_of_separation_J_per_m2": {"r2SCAN": 6.23, "PBEsol": 5.88, "r2SCAN+rVV10": 6.62}, "relaxed_work_of_separation_J_per_m2": {"r2SCAN": 2.88, "PBEsol": 2.67, "r2SCAN+rVV10": 3.32, "HSE06": 2.53}, "agreement_on_the_lowest_work": "The methods span 0.79 J/m², or 28% of their mean size.", "peak_traction_GPa": {"r2SCAN": 42.9, "PBEsol": 41.0, "r2SCAN+rVV10": 44.1}, "agreement_on_the_traction": "The methods span 3.1 GPa, or 7% of their mean size.", "opening_at_the_peak_r2SCAN_ang": 0.54, "Griffith_toughness_r2SCAN_MPa_sqrt_m": [0.82, 0.83], "stiffness_along_the_normal_r2SCAN_GPa": 249, "cut": {"bonds_broken_in_the_cell": "4 Ta–O of 1.92 Å, 4 Li–O of 2.03 Å, 4 Ta–O of 2.07 Å, 6 Li–O of 2.28 Å", "outermost_atoms": "1 O on both faces", "shape": "the sides interlock by 0.37 Å", "bonds_broken_per_nm2": 25.4, "rigid_work_per_broken_bond_r2SCAN_eV": 1.53}, "perfect_crystal_r2SCAN": {"space_group": "R3c (161)", "conventional_cell_to_which_the_indices_refer": {"a_ang": 5.136, "c_ang": 13.798, "gamma": 120.0}, "gap_eV": 4.34, "atoms": [{"element": "O", "neighbours_ang": "1 Ta at 1.915, 1 Li at 2.034, 1 Ta at 2.068, 1 Li at 2.276", "bader_charge_e": -1.29}, {"element": "Li", "neighbours_ang": "3 O at 2.034, 3 O at 2.276", "bader_charge_e": 0.91}, {"element": "Ta", "neighbours_ang": "3 O at 1.915, 3 O at 2.068", "bader_charge_e": 2.98}]}, "rigid_opening_r2SCAN": {"columns": ["opening_ang", "energy_J_per_m2", "traction_GPa", "gap_eV"], "rows": ["0 | 0.0 | 0.02 | 4.34", "0.15 | 0.194 | 24.1 | 4.16", "0.3 | 0.663 | 37.0 | 3.78", "0.45 | 1.263 | 42.2 | 3.34", "0.54 | 1.647 | 42.9 | 3.09", "0.6 | 1.904 | 42.6 | 2.92", "0.8 | 2.725 | 39.1 | 2.44", "1.05 | 3.616 | 32.0 | 1.97", "1.4 | 4.558 | 22.2 | 1.48", "1.9 | 5.383 | 11.8 | 0.99", "2.6 | 5.916 | 4.59 | 0.53", "3.6 | 6.157 | 1.12 | 0.27", "apart | 6.232 | – | 0.23"]}, "starts_on_the_coarser_mesh_r2SCAN": [{"start": "the rigid cut", "cut": {"bonds_broken_in_the_cell": "4 Ta–O of 1.92 Å, 4 Li–O of 2.03 Å, 4 Ta–O of 2.07 Å, 4 Li–O of 2.28 Å", "outermost_atoms": "2 O on both faces", "gap_between_its_atomic_planes_ang": 1.11}, "work_J_per_m2": 2.93}, {"start": "the rigid cut", "ended": "unconverged"}, {"start": "the rigid cut", "cut": {"bonds_broken_in_the_cell": "3 Ta–O of 1.92 Å, 4 Li–O of 2.03 Å, 5 Ta–O of 2.07 Å, 6 Li–O of 2.28 Å", "outermost_atoms": "1 O on both faces", "shape": "the sides interlock by 0.37 Å"}, "ended": "unconverged"}, {"start": "the potential's lowest", "cut": {"bonds_broken_in_the_cell": "4 Ta–O of 1.92 Å, 4 Li–O of 2.03 Å, 4 Ta–O of 2.07 Å, 4 Li–O of 2.28 Å", "outermost_atoms": "2 O on both faces", "gap_between_its_atomic_planes_ang": 1.11}, "work_J_per_m2": 2.89}, {"start": "the potential's lowest", "work_J_per_m2": 2.88, "ended": "as the one given"}, {"start": "the potential's lowest", "cut": {"bonds_broken_in_the_cell": "3 Ta–O of 1.92 Å, 4 Li–O of 2.03 Å, 5 Ta–O of 2.07 Å, 6 Li–O of 2.28 Å", "outermost_atoms": "1 O on both faces", "shape": "the sides interlock by 0.37 Å"}, "work_J_per_m2": 2.91}, {"start": "a shake of the best", "work_J_per_m2": 2.88}], "relaxed_slab_r2SCAN": {"slab_gap_eV": 3.3, "ionisation_energy_of_the_highest_filled_level_which_may_be_a_surface_state_eV": {"upper_face": 6.51, "lower_face": 7.7}, "outermost_atoms_of_the_upper_face": [{"element": "O", "depth_ang": 0.0, "moved_outwards_ang": 0.76, "moved_sideways_ang": 1.25, "neighbours_ang": "1 Ta at 1.797, 1 Li at 2.054", "bader_charge_e": -1.19}, {"element": "Li", "depth_ang": 0.65, "moved_outwards_ang": 1.8, "moved_sideways_ang": 2.19, "neighbours_ang": "1 O at 1.954, 1 O at 2.054, 1 O at 2.070", "bader_charge_e": 0.92}, {"element": "O", "depth_ang": 0.95, "moved_outwards_ang": 0.07, "moved_sideways_ang": 2.27, "neighbours_ang": "1 Ta at 1.846, 1 Li at 1.957, 1 Li at 2.070", "bader_charge_e": -1.29}, {"element": "O", "depth_ang": 0.96, "moved_outwards_ang": 0.17, "moved_sideways_ang": 0.08, "neighbours_ang": "1 Ta at 1.917, 1 Ta at 1.982", "bader_charge_e": -1.22}, {"element": "Ta", "depth_ang": 1.19, "moved_outwards_ang": -0.22, "moved_sideways_ang": 0.16, "neighbours_ang": "1 O at 1.797, 1 O at 1.825, 1 O at 1.881, 1 O at 1.917", "bader_charge_e": 2.76}], "outermost_atoms_of_the_lower_face": [{"element": "O", "depth_ang": 0.0, "moved_outwards_ang": 1.01, "moved_sideways_ang": 1.28, "neighbours_ang": "1 Ta at 1.737", "bader_charge_e": -1.0}, {"element": "O", "depth_ang": 1.13, "moved_outwards_ang": 0.0, "moved_sideways_ang": 0.27, "neighbours_ang": "1 Ta at 1.779, 1 Li at 1.833", "bader_charge_e": -1.16}, {"element": "O", "depth_ang": 1.23, "moved_outwards_ang": 0.15, "moved_sideways_ang": 0.17, "neighbours_ang": "1 Ta at 1.881, 1 Ta at 2.005", "bader_charge_e": -1.23}, {"element": "Li", "depth_ang": 1.31, "moved_outwards_ang": -0.14, "moved_sideways_ang": 0.44, "neighbours_ang": "1 O at 1.833, 1 O at 1.950, 1 O at 2.077", "bader_charge_e": 0.91}, {"element": "Ta", "depth_ang": 1.45, "moved_outwards_ang": -0.28, "moved_sideways_ang": 0.19, "neighbours_ang": "1 O at 1.737, 1 O at 1.881, 1 O at 1.892, 1 O at 1.929", "bader_charge_e": 2.7}], "structure": {"cell_ang": [[5.136, 0.0, 0.0], [0.0, 13.798, 0.0], [0.0, 0.0, 26.2]], "atoms_ang": ["O 2.014 -1.686 5.238", "O 1.500 -3.228 7.736", "O 0.726 -5.752 6.367", "O 7.108 5.897 7.890", "Li 5.282 5.348 7.861", "Li 2.370 -6.544 6.547", "Ta 5.180 9.086 7.638", "Ta 2.759 -2.276 6.692", "O 8.650 8.168 8.019", "O 4.289 -3.347 6.470", "O 4.424 3.549 7.302", "O 4.170 1.380 9.371", "O 3.363 -0.855 7.848", "O 9.589 10.602 9.312", "Li 7.661 9.861 9.404", "Li 5.179 -1.789 8.072", "Ta 7.692 13.909 9.379", "Ta 5.343 2.414 8.391", "O 11.244 12.862 9.550", "O 6.820 1.339 7.962", "O 6.167 8.277 9.165", "O 6.696 6.048 10.738", "O 6.079 3.757 9.447", "O 12.160 15.139 10.828", "Li 10.265 14.410 10.972", "Li 7.997 4.265 8.360", "Ta 10.263 18.541 10.934", "Ta 7.671 6.952 9.331", "O 13.830 17.481 11.124", "O 9.309 5.815 9.492", "O 8.719 12.901 10.666", "O 9.268 10.598 12.180", "O 8.371 8.301 10.814", "O 14.765 19.796 12.295", "Li 12.839 19.141 12.342", "Li 10.316 7.847 10.820", "Ta 12.839 23.053 12.342", "Ta 10.238 11.506 10.817", "O 16.330 22.096 12.550", "O 11.902 10.575 11.066", "O 11.275 17.496 12.180", "O 11.836 15.197 13.663", "O 10.914 12.897 12.295", "O 17.333 24.395 13.778", "Li 15.407 23.740 13.824", "Li 12.839 12.242 12.342", "Ta 15.407 27.652 13.824", "Ta 12.839 16.154 12.342", "O 18.897 26.695 14.033", "O 14.485 15.197 12.550", "O 13.843 22.096 13.663", "O 14.332 19.819 15.106", "O 13.482 17.496 13.778", "O 19.870 28.980 15.264", "Li 17.938 28.402 15.283", "Li 15.407 16.842 13.824", "Ta 17.957 32.212 15.273", "Ta 15.407 20.754 13.824", "O 21.460 31.266 15.466", "O 17.053 19.796 14.033", "O 16.445 26.712 15.151", "O 16.936 24.422 16.594", "O 16.003 22.042 15.296", "O 22.302 33.578 16.766", "Li 20.485 32.795 16.536", "Li 17.940 21.451 15.225", "Ta 20.512 36.922 16.937", "Ta 17.999 25.342 15.282", "O 24.211 35.616 17.211", "O 19.573 24.274 15.522", "O 19.049 31.394 16.545", "O 19.412 29.201 18.127", "O 18.762 26.585 16.785", "O 24.926 38.067 18.227", "Li 23.045 37.792 18.192", "Li 20.670 26.043 16.869", "Ta 23.114 41.381 18.178", "Ta 20.495 29.933 16.813", "O 26.737 40.398 18.498", "O 22.105 28.932 17.065", "O 21.815 36.075 18.223", "O 22.055 33.656 19.757", "O 21.221 31.362 18.099", "O 29.145 41.123 19.772", "Li 25.278 39.683 19.389", "Li 24.783 29.223 20.066", "Ta 25.807 46.146 19.533", "Ta 22.936 34.505 18.197", "O 30.405 44.907 20.718", "O 24.483 33.459 18.792"]}}, "notes_on_the_results": {"doubts": ["One of the structures that were tried didn't converge, or ran out of time, so a lower one may have been missed.", "The clean slab's relaxation reaches its held middle, whose bonds changed by up to 8.2% and whose forces reach 2.3 eV/Å. So a thicker slab may give a lower work.", "Atoms over 2 Å below the clean slab's faces moved by up to 1.6 Å, which in a metastable crystal may begin another phase. Part of the gain would then be the crystal's, and grow with the slab's thickness."]}, "run_times": ["r²SCAN relaxation of the crystal, in VASP (10 atoms): 512 s on 32 vCPUs (AMD EPYC).", "a search of cuts and their faces on the learned potential PET-MAD (90 atoms): 2,168 s on 16 vCPUs (AMD EPYC).", "r²SCAN relaxation of a slab, in VASP, 8 runs (90 atoms): 1,066 to 33,406 s each on 32 vCPUs (AMD EPYC, Intel Xeon).", "r²SCAN relaxation of a slab, from a shake, in VASP (90 atoms): 6,550 s on 32 vCPUs (AMD EPYC).", "r²SCAN single point of a slab, in VASP, 7 runs (90 atoms): 1,217 to 23,295 s each on 32 vCPUs (AMD EPYC, Intel Xeon).", "r²SCAN single point of the closed cell, in VASP, 2 runs (90 atoms): 205 to 859 s each on 32 vCPUs (AMD EPYC).", "r²SCAN single point of a partly opened cut, in VASP, 11 runs (90 atoms): 560 to 1,739 s each on 32 vCPUs (AMD EPYC, Intel Xeon).", "PBEsol relaxation of the crystal, in VASP (10 atoms): 180 s on 32 vCPUs (AMD EPYC).", "PBEsol single point of the closed cell, in VASP (90 atoms): 512 s on 32 vCPUs (Intel Xeon).", "PBEsol single point of a slab, in VASP, 2 runs (90 atoms): 2,922 to 7,465 s each on 32 vCPUs (Intel Xeon).", "PBEsol single point of a partly opened cut, in VASP (90 atoms): 1,715 s on 32 vCPUs (AMD EPYC).", "r²SCAN+rVV10 single point of the closed cell, in VASP (90 atoms): 425 s on 32 vCPUs (AMD EPYC).", "r²SCAN+rVV10 single point of a slab, in VASP, 2 runs (90 atoms): 2,167 to 3,337 s each on 32 vCPUs (AMD EPYC).", "r²SCAN+rVV10 single point of a partly opened cut, in VASP (90 atoms): 1,246 s on 32 vCPUs (AMD EPYC).", "HSE06 single point of the closed cell, in VASP (90 atoms): 6,739 s on 32 vCPUs (AMD EPYC).", "HSE06 single point of a slab, in VASP (90 atoms): 19,713 s on 32 vCPUs (AMD EPYC).", "r²SCAN phonons and stiffness of the unstrained crystal, in VASP (20 atoms): 1,441 s on 32 vCPUs (AMD EPYC)."]}